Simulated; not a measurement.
{"title": "Ordered monolayers of R–OH (R = phenyl) on bare α-Al₂O₃(1-102)", "method": "Plane-wave PAW DFT in VASP 6.6.1, at 0 K with no vibrations. rev-vdW-DF2 relaxed the structures, and r²SCAN+rVV10, optB88-vdW and BEEF-vdW are single points on those. The three vdW-DFs use VASP's recommended PAW datasets at 500 eV, and r²SCAN+rVV10 harder ones at 600 eV. The single points have real-space projectors, a dipole correction and on a metal a finer mesh of k-points than the relaxations. Smearing is Gaussian, of 0.15 eV on a metal and otherwise 0.03, and energies are extrapolated to none. At each density, rigid molecules with extended chains were packed from random starts, the learned potential PET-MAD-S with D3 relaxed and varied the best of those, and DFT relaxed the lowest few. The free molecule is the lowest of up to four conformers, with its chain extended. A second search on the potential began from the lowest arrangements of the heads and their protons that it had found with ethyl tails. Where a layer seemed to lie too high it had a further start, which was built from a like layer with another tail or on a like face, or came from a longer search on the potential.", "known_errors": "This kind of calculation missed our marks against measured monolayers, each of which was compared at its measured density, or else at the one with the lowest energy per molecule. For 33 layers the change of work function was off by 0.5 to 0.6 eV (69 to 87%, by the functional), mostly too negative, which is about as poor as guessing one value. Only 8 of those were measured from a clean face, and there rev-vdW-DF2 was off by 0.4 eV (56%). The tilts of 22 were off by 23° (109%), mostly too large. The thicknesses of 13 were off by 18%, and the densities of 18 by 19%, both mostly too small. The energies are unchecked. A second, harder search of 55 random layers found a packing over 0.1 eV lower for 3 of them, by up to 0.3 eV (16%). It moved their changes of work function, which depend strongly on the packing, by about 0.14 eV (12%) on average, and by up to 1.6 eV. Finer k-points moved 16 layers' energies by at most 0.02 eV (0.3% on average). The layer is a perfect crystal with at most three molecules in its cell, on a flat face. So small a cell can space the heads unevenly, which overstates a layer's crowding. A real layer has disordered chains, domains and pinholes, and may rebuild the face, as thiolates do on Cu, Ag and Au by binding adatoms. The search started from the stated form of the head, with acidic protons free to move, so another form may be lower. No barrier to forming the layer, or to its falling apart, was calculated. The energies leave out the entropy that a gas loses on binding, and any solvent, so they don't by themselves say which density forms. ", "face": {"name": "bare α-Al₂O₃(1-102)", "made": "The slab was cut from the bulk crystal, with 3 layers of five planes, of which the lowest is held. Its back is bare and relaxed. It keeps the lattice constants of r²SCAN+rVV10, and was relaxed again in each layer's own cell."}, "molecule": {"formula": "C₆H₆O", "smiles": "Oc1ccccc1", "R": "phenyl"}, "equation": "R–OH → RO* + H*", "notation": "* marks what is on the face, and a negative energy is downhill from the clean face and the gas. The H* is on one of the face's anions. A tilt is from the face's normal, and the thickness runs from the clean face's highest atom to each molecule's highest, both other than H, and is averaged over the cell's molecules. The change of work function is that of the vacuum level over the face, against that under the slab. It leaves out band bending.", "layers": [{"molecules_per_nm²": 4.11, "area_per_molecule_Å²": 24.3, "molecules_in_the_cell": 2, "k_points": "4×2", "energy_of_the_equation_per_molecule_eV": {"rev-vdW-DF2": -2.1, "r²SCAN+rVV10": -2.27, "optB88-vdW": -2.31, "BEEF-vdW": -1.65}, "energy_per_area_in_rev-vdW-DF2_eV_per_nm²": -8.6, "change_of_work_function_eV": {"rev-vdW-DF2": -0.21, "r²SCAN+rVV10": -0.15, "optB88-vdW": -0.21, "BEEF-vdW": -0.1}, "tilt_of_each_tail_degrees": [59, 12], "thickness_Å": 4.6, "each_molecule's_bonds_to_the_face_Å": ["O–Al 1.84", "O–Al 1.82"], "packings_relaxed_with_the_potential": 350, "DFT's_other_packings_above_it_eV_per_molecule": [0.02, 0.03, 0.05]}, {"molecules_per_nm²": 2.74, "area_per_molecule_Å²": 36.5, "molecules_in_the_cell": 2, "k_points": "2×3", "energy_of_the_equation_per_molecule_eV": {"rev-vdW-DF2": -2.17, "r²SCAN+rVV10": -2.36, "optB88-vdW": -2.36, "BEEF-vdW": -1.71}, "energy_per_area_in_rev-vdW-DF2_eV_per_nm²": -5.9, "change_of_work_function_eV": {"rev-vdW-DF2": -0.43, "r²SCAN+rVV10": -0.39, "optB88-vdW": -0.43, "BEEF-vdW": -0.36}, "tilt_of_each_tail_degrees": [65, 61], "thickness_Å": 3.6, "each_molecule's_bonds_to_the_face_Å": ["O–Al 1.87", "O–Al 1.80, C–Al 2.37"], "packings_relaxed_with_the_potential": 335, "DFT's_other_packings_above_it_eV_per_molecule": [0.02, 0.06, 0.28]}], "between_the_densities": {"molecules_per_nm²_with_the_lowest_energy_per_molecule": {"rev-vdW-DF2": 2.74, "r²SCAN+rVV10": 2.74, "optB88-vdW": 2.74, "BEEF-vdW": 2.74}, "one_density_is_within_0.05_eV_of_the_lowest_in_every_method": true, "energy_of_each_added_molecule_eV": {"from 2.74 to 4.11 per nm²": {"rev-vdW-DF2": -2.0, "r²SCAN+rVV10": -2.1, "optB88-vdW": -2.2, "BEEF-vdW": -1.5}}, "note": "An added molecule's energy is a small difference between two layers, which magnifies their errors several times."}, "structure_of_one_layer": {"molecules_per_nm²": 4.11, "cell_Å": [[4.185, -2.254, 0.0], [4.858, 9.018, 0.0], [0.0, 0.0, 36.0]], "atoms_Å": ["O 1.94 0.21 1.00 held", "O 2.41 2.87 1.00 held", "Al 1.07 1.70 1.41 held", "Al 4.14 2.96 1.41 held", "O 4.37 1.15 1.92 held", "O 3.61 -1.35 1.92 held", "Al 2.88 0.31 2.69 held", "Al 6.16 1.46 2.69 held", "O 1.77 1.75 3.13 held", "O 3.79 3.58 3.13 held", "O 5.49 1.72 4.43", "O 3.47 -0.10 4.43", "Al 4.41 3.17 4.81", "Al 5.29 -0.20 4.82", "O 1.23 0.35 5.54", "O 2.92 2.35 5.55", "Al 2.18 4.00 6.27", "Al 3.04 0.64 6.27", "O 2.84 -1.27 6.62", "O 4.86 0.55 6.62", "O 2.39 0.94 7.96", "O 2.75 3.60 8.03", "Al 5.46 0.09 8.33", "Al 2.16 -0.96 8.37", "O 4.71 1.77 9.16", "O 3.99 -0.75 9.10", "Al 3.21 0.82 9.96", "Al 2.30 4.39 9.90", "O 2.24 2.45 10.24", "O 1.71 -0.20 10.07", "O 4.37 4.72 1.00 held", "O 4.84 7.38 1.00 held", "Al 3.50 6.21 1.41 held", "Al 6.57 7.46 1.41 held", "O 6.80 5.66 1.92 held", "O 6.04 3.16 1.92 held", "Al 5.31 4.82 2.69 held", "Al 8.59 5.97 2.69 held", "O 4.20 6.26 3.13 held", "O 6.22 8.09 3.13 held", "O 7.91 6.23 4.43", "O 5.90 4.40 4.43", "Al 6.84 7.69 4.82", "Al 7.72 4.31 4.82", "O 3.66 4.85 5.54", "O 5.33 6.85 5.53", "Al 4.60 8.54 6.25", "Al 5.46 5.15 6.23", "O 5.27 3.21 6.61", "O 7.27 5.05 6.61", "O 4.74 5.39 7.93", "O 5.19 8.10 7.93", "Al 7.89 4.65 8.34", "Al 4.56 3.43 8.30", "O 7.15 6.30 9.11", "O 6.37 3.82 9.07", "Al 5.57 5.52 9.59", "Al 4.81 8.75 9.82", "O 4.60 6.92 10.06", "O 4.18 4.28 10.17", "O 4.09 0.44 11.53", "C 4.16 -0.73 12.20", "C 3.26 -1.80 11.97", "C 3.38 -2.99 12.73", "C 4.41 -3.15 13.64", "C 5.33 -2.11 13.83", "C 5.21 -0.91 13.13", "H 2.35 -1.58 11.40", "H 2.64 -3.78 12.59", "H 4.50 -4.08 14.21", "H 6.15 -2.23 14.53", "H 5.91 -0.10 13.30", "O 1.67 5.05 11.47", "C 1.95 4.89 12.80", "C 0.91 4.60 13.70", "C 1.17 4.48 15.06", "C 2.46 4.66 15.56", "C 3.50 4.95 14.67", "C 3.25 5.06 13.30", "H -0.10 4.46 13.30", "H 0.34 4.26 15.74", "H 2.66 4.57 16.63", "H 4.52 5.08 15.04", "H 4.06 5.30 12.60", "H 4.56 3.65 10.87", "H 1.49 2.39 10.90"]}, "run_times": ["rev-vdW-DF2 relaxation of a molecule in VASP, with the learned potential PET-MAD-S choosing the steps (13 atoms): 161 s on 32 vCPUs (AMD EPYC).", "single points of a molecule in VASP, in rev-vdW-DF2, optB88-vdW, BEEF-vdW (13 atoms): 359 s on 32 vCPUs (AMD EPYC).", "single points of a molecule in VASP, in r²SCAN+rVV10 (13 atoms): 249 s on 32 vCPUs (AMD EPYC).", "search over packings with the learned potential PET-MAD-S and D3, 12 runs (78 to 116 atoms): 335 to 1,091 s each on 32 vCPUs (AMD EPYC, Intel Xeon).", "rev-vdW-DF2 relaxation in VASP, with the learned potential PET-MAD-S choosing the steps, 14 runs (60 to 116 atoms): 310 to 1,234 s each on 32 vCPUs (AMD EPYC, Intel Xeon).", "single points in VASP, in rev-vdW-DF2, optB88-vdW, BEEF-vdW, 4 runs (60 to 116 atoms): 471 to 694 s each on 32 vCPUs (AMD EPYC, Intel Xeon).", "single points in VASP, in r²SCAN+rVV10, 4 runs (60 to 116 atoms): 840 to 1,803 s each on 32 vCPUs (AMD EPYC).", "single points in VASP, in rev-vdW-DF2, with spin, 2 runs (86 to 116 atoms): 484 to 884 s each on 32 vCPUs (AMD EPYC)."]}